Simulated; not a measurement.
{"material": "amorphous Ge₂₅Si₆Se₆₉", "family": "chalcogenide glasses", "design": {"Ge": 25, "As": 0, "Sb": 0, "Si": 6, "Ga": 0, "chalcogens": {"Se": 100}}, "nominal_atomic_percent": {"Ge": 25, "Si": 6, "Se": 69.0}, "method": "One small cell of this glass, which a learned potential quenched from the melt. r²SCAN-D3 in the DFT code relaxed the atoms without spin, in a cell whose volume the potential had set, and HSE06 was run on the result. A gap lies between a cell's highest filled and lowest empty levels at Γ. The gap without tail states leaves about four orbitals per hundred atoms out of each band. The formation energy is from the elements' crystals, with no correction. The quench is many orders of magnitude faster than any real melt's, and the glass has no hydrogen or pores, so a deposited film may be denser or lighter. This composition may crystallise or unmix when it is really melted. In tests r²SCAN-D3 lowered the potential's resting cells by 20 to 75 meV/atom, so the potential's structures are approximate.", "check_against_measurements": "None of these values has been checked against measurements.", "atoms_in_the_cell": {"Ge": 20, "Se": 55, "Si": 5}, "shows_crystalline_order": false, "formation_energy_ev_per_atom": -0.212, "r2scan_gap_ev": 1.089, "r2scan_gap_without_tail_states_ev": 1.813, "hse06_gap_ev": 1.651, "hse06_gap_without_tail_states_ev": 2.388, "relaxation": {"converged": true, "steps": 16, "energy_change_ev": -1.506, "largest_force_left_ev_per_angstrom": 0.051}, "structure_from_the_learned_potential": {"cubic_cell_side_angstrom": 13.833, "positions_angstrom": {"Ge": [[13.005, 6.954, 8.475], [2.01, 6.748, 0.983], [2.054, 11.94, 9.616], [8.402, 1.665, 7.669], [12.665, 10.064, 8.491], [6.101, 4.659, 10.78], [4.938, 0.18, 4.286], [2.023, 11.936, 13.11], [4.483, 8.481, 5.563], [6.168, 1.905, 13.093], [9.993, 12.736, 3.768], [0.463, 11.958, 1.97], [12.057, 3.591, 12.378], [9.811, 11.87, 6.984], [1.364, 2.189, 6.608], [3.941, 4.011, 13.641], [13.129, 3.875, 8.763], [5.788, 6.924, 8.644], [8.945, 2.522, 10.887], [2.317, 9.33, 3.559]], "Se": [[6.441, 7.938, 4.3], [2.653, 12.718, 1.434], [11.371, 13.077, 5.682], [5.207, 2.198, 2.891], [9.588, 6.056, 4.697], [6.777, 1.453, 10.838], [10.277, 1.489, 9.247], [9.164, 9.891, 5.773], [2.422, 9.771, 10.547], [13.042, 8.521, 10.264], [3.775, 10.548, 12.294], [10.127, 2.301, 12.938], [8.533, 4.751, 10.325], [7.838, 13.015, 7.543], [3.919, 10.639, 4.721], [2.793, 4.808, 11.728], [7.695, 13.686, 4.105], [1.035, 5.5, 8.503], [6.357, 4.249, 13.65], [2.04, 0.077, 5.706], [9.883, 2.428, 5.772], [2.524, 7.332, 4.84], [13.707, 7.046, 1.993], [11.272, 5.333, 8.61], [0.32, 11.864, 7.992], [13.767, 10.955, 13.713], [11.543, 5.902, 12.333], [7.945, 7.302, 7.71], [12.336, 3.906, 3.626], [13.451, 2.612, 10.745], [5.322, 1.422, 6.405], [0.199, 10.388, 3.744], [4.388, 8.671, 7.915], [12.935, 2.151, 7.121], [10.676, 5.771, 0.706], [1.74, 6.776, 12.451], [3.836, 1.658, 13.348], [7.491, 0.396, 0.521], [9.725, 10.384, 3.55], [13.624, 3.437, 0.357], [13.786, 5.134, 5.02], [2.568, 2.068, 8.662], [4.181, 12.428, 8.567], [1.614, 13.496, 11.365], [12.731, 8.492, 6.684], [8.772, 3.226, 2.445], [5.044, 4.717, 8.456], [13.107, 0.109, 2.601], [5.931, 7.121, 10.982], [10.608, 11.104, 9.081], [10.962, 13.506, 1.74], [6.64, 4.375, 5.532], [3.104, 4.83, 1.861], [1.964, 3.878, 5.06], [3.139, 8.816, 1.393]], "Si": [[3.561, 0.447, 7.409], [8.686, 3.959, 4.623], [12.656, 5.044, 1.64], [7.558, 6.461, 5.633], [7.307, 1.461, 2.532]]}}, "structure_relaxed_by_dft": {"cubic_cell_side_angstrom": 13.833, "positions_angstrom": {"Ge": [[12.923, 6.901, 8.363], [2.216, 6.93, 1.147], [2.011, 11.758, 9.547], [8.387, 1.973, 7.723], [12.694, 9.995, 8.352], [6.561, 5.211, 11.13], [4.629, 13.829, 4.258], [1.883, 11.899, 13.042], [4.371, 8.429, 5.723], [6.115, 2.0, 12.91], [9.767, 12.548, 3.592], [0.342, 11.788, 1.833], [12.366, 3.461, 12.385], [9.832, 12.022, 6.945], [1.344, 2.091, 6.506], [3.619, 4.031, 13.518], [13.177, 3.812, 8.698], [5.919, 6.941, 8.836], [9.203, 2.611, 11.055], [2.276, 9.438, 3.8]], "Se": [[6.278, 7.901, 4.444], [2.367, 12.941, 1.313], [11.308, 12.991, 5.348], [5.07, 2.09, 2.918], [9.428, 6.076, 4.644], [6.998, 1.625, 10.784], [10.409, 1.871, 9.232], [8.635, 10.209, 5.87], [2.382, 9.725, 10.708], [13.151, 8.475, 10.125], [3.794, 10.716, 12.299], [10.503, 2.088, 12.984], [8.865, 4.989, 11.169], [8.077, 13.3, 7.735], [3.909, 10.655, 5.024], [2.391, 5.092, 11.837], [7.623, 13.644, 3.996], [1.02, 5.496, 8.298], [6.057, 4.433, 13.422], [2.031, 13.793, 5.642], [9.762, 2.385, 5.692], [2.317, 7.418, 5.021], [13.783, 7.088, 1.762], [11.289, 5.199, 8.668], [0.729, 11.282, 7.629], [0.067, 10.509, 13.696], [11.864, 5.788, 12.283], [8.002, 7.194, 7.786], [12.18, 4.089, 3.578], [13.791, 2.654, 10.688], [5.371, 1.104, 6.338], [0.178, 10.536, 3.836], [4.239, 8.382, 8.076], [12.917, 2.09, 7.07], [10.834, 5.658, 0.562], [2.842, 7.213, 12.717], [3.758, 1.721, 12.986], [7.427, 0.591, 0.398], [9.482, 10.213, 3.691], [13.78, 3.298, 0.47], [13.768, 5.045, 4.999], [2.606, 2.029, 8.538], [4.136, 12.409, 8.68], [1.171, 13.259, 11.206], [12.361, 8.394, 6.605], [8.507, 3.351, 2.446], [5.366, 4.622, 9.193], [12.819, 13.745, 1.97], [6.272, 7.557, 11.103], [10.89, 11.355, 8.968], [10.663, 13.045, 1.459], [6.492, 4.372, 5.653], [3.204, 4.876, 1.863], [1.838, 3.708, 4.837], [3.3, 8.955, 1.727]], "Si": [[3.576, 0.329, 7.382], [8.529, 3.934, 4.68], [12.791, 5.036, 1.575], [7.46, 6.426, 5.705], [7.192, 1.491, 2.503]]}}, "run_times": ["a learned potential's quench at 0.5 K/ps in LAMMPS, 4 melts to a run, 4 runs (400 atoms): 5,611 to 8,355 s each on 4 vCPUs (AMD EPYC).", "a learned potential's quench of 6 small cells in LAMMPS (80 atoms): 217 s on 4 vCPUs (AMD EPYC).", "r²SCAN-D3 relaxation, 6 runs (79 to 81 atoms): 85 to 638 s each on 16 vCPUs (AMD EPYC, Intel Xeon).", "r²SCAN-D3 single point, 6 runs (79 to 81 atoms): 10 to 27 s each on 16 vCPUs (AMD EPYC, Intel Xeon).", "HSE06 single point, 6 runs (79 to 81 atoms): 30 to 48 s each on 16 vCPUs (AMD EPYC, Intel Xeon)."]}